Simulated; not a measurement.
{"material": "Fm-3m Rh₂P(110) on F-43m YNiSb(110)", "family": "metals on semiconductors and insulators", "design": {"substrate": "YNiSb", "film": "Rh2P", "fit": 1}, "method": "One abrupt interface between two stoichiometric slabs in vacuum, at 0 K, with the film strained to the substrate. Indices are on the axes of each space group's standard setting. Each crystal was relaxed beforehand in r²SCAN+rVV10 in VASP. The learned potential PET-MAD ranked its faces and endings, and with D3 chose the arrangement, and but for magnetic metals and some other magnets set the film's thinning and inner displacements and each slab's far face, which DFT holds as they are. r²SCAN+rVV10 in our DFT code (PAW, 480 eV, dipole correction) relaxed up to 6 Å on each side of the interface, and the same atoms of each slab alone, for up to three pairs of endings. The values are those of the pair with the highest work of separation less the cost of its two cuts, which is the potential's less what the bare slabs gain in DFT. Band edges are those of the unstrained bulk crystals in HSE06, plus any spin–orbit shift from r²SCAN in VASP, lined up by the atoms' potentials in each slab's middle, and followed to the interface along any field there.", "check_against_measurements": {"summary": "The barriers were compared with published measurements on 249 pairs, whatever face was measured and with a pair's two barriers related by its measured gap, and were 0.45 eV off for electrons and 0.53 for holes (root mean square), with the largest misses on wide gaps. Their differences between two substrates under one metal beat predicting none, though for electrons only narrowly without the gaps of over 5 eV, but those between two metals on one substrate didn't: they were 0.44 eV off against 0.38, though 70% of those measured at 0.2 eV or more had the right sign. The works were compared with those of 62 pairs, mostly from liquid drops on ceramics or glass and then raised by 28% (the median by which the solid metals' calculated surface energies exceed their liquids' measured surface tensions), and were 0.76 J/m² too high on average, most of all on nitrides, SiC and diamond, and their differences were worse than predicting none (1.04 against 0.54 J/m²). The dipole is unchecked. Where two metals' barriers were calculated to differ by 0.65 eV or more, the measured difference was typically a third of that, so a ranking of metals is the calculation's, and may not hold in real contacts. The 25 electron barriers that were calculated at 0.6 eV or less, with 1.5 eV or more for holes, were 0.5 eV too low on average. About a fifth of the library was added after this comparison: most of its magnets, ordered alloys and semimetals, every crystal of over 24 atoms, and those with Pr, Nd or a noble gas. Eleven electron barriers with those metals, seven of them Cr's, were then 0.77 eV off, or 0.43 without Cr on BN, which was 2.2 eV too low. Three more were stopped unfinished.", "properties": {"electron barrier": {"bar": "missed, with an error in a change of substrate of 0.63 eV, against a bar of 0.40 and 1.31 for predicting no change", "least_change_taken_as_resolved": "0.65 eV"}, "hole barrier": {"bar": "missed, with an error in a change of substrate of 0.80 eV, against a bar of 0.40 and 1.71 for predicting no change", "least_change_taken_as_resolved": "0.8 eV"}}, "failed": {"a barrier's change between two metals on one substrate": "an error of 0.44 eV, against a bar of 0.40 and 0.38 for predicting no change", "work of separation": "an error in a change of 1.04 J/m², against a bar of 0.45 and 0.54 for predicting no change"}}, "known_limit": "Against measurements of liquid metals on crystals with a gap, this method's works of separation did worse than predicting no change. They are those of ideal, clean faces, and can be many times the measured ones, above all on diamond, SiC and nitrides. Our DFT code often warns that a k-mesh, which is shifted off Γ, lacks the crystal's symmetry. For 107 bulk crystals with that warning, the HSE06 gaps were within 0.1 eV of VASP's. Its effect on the slabs is untested.", "warnings": ["Nothing tests how far the two crystals would react in time, or whether this interface could be grown. Other faces, endings or oxygen contents can give very different values."], "substrate": {"formula": "YNiSb", "space_group": "F-43m", "lattice_lengths_A": [6.312, 6.312, 6.312], "face": "(110)", "cells_in_the_ending": 1, "outer_planes_before_relaxing": "YNiSb, YNiSb at 2.2 Å", "on_the_relaxed_bare_face": "each element's outermost atom lies at a depth of 0.0 Å for Sb, 0.1 Å for Y and 0.3 Å for Ni", "hse06_gap_eV": 0.4, "r2scan_rvv10_gap_without_spin_orbit_coupling_eV": 0.4, "spin_orbit_coupling_included": true, "bare_ionisation_energy_eV": 3.8, "bare_electron_affinity_eV": 3.4}, "film": {"formula": "Rh2P", "space_group": "Fm-3m", "lattice_lengths_A": [5.498, 5.498, 5.498], "face": "(110)", "cells_in_the_ending": 1, "outer_planes_before_relaxing": "Rh₂P, Rh₂P at 1.9 Å", "on_the_relaxed_bare_face": "each element's outermost atom lies at a depth of 0.0 Å for Rh and 0.0 Å for P", "note": "The lattice lengths are the unstrained crystal's, and the bare levels the strained film's.", "bare_work_function_eV": 4.87}, "fit": "4 cells of Rh₂P(110) on 3 of YNiSb(110), with [1-10] along [1-1-2], in 84.5 Å² and 162 atoms; the film is strained by −0.6% and −0.6% in the plane and +0.7% along its normal", "values": {"electron_barrier_eV": 0.14, "hole_barrier_eV": 0.26, "work_of_separation_J_per_m2": 2.44, "shortest_distance_across_A": 2.28, "interface_dipole_eV": 1.33}, "standard_errors": {}, "definitions": {"electron_barrier_eV": "The substrate's conduction edge less the Fermi level.", "hole_barrier_eV": "The Fermi level less the substrate's valence edge.", "work_of_separation_J_per_m2": "The energy to part the interface into two relaxed slabs, with the film still strained.", "shortest_distance_across_A": "The shortest distance between an atom of the substrate and one of the film.", "interface_dipole_eV": "How far joining raises the film's levels against the substrate's, from where a common vacuum level puts them."}, "search": ["the learned potential PET-MAD, with D3's dispersion, relaxed 32 placings, and has a work of separation of 2.60 J/m² for this one", "YNiSb ends, before relaxing and in one cell of its face, in YNiSb, YNiSb at 2.2 Å", "Rh₂P ends, before relaxing and in one cell of its face, in Rh₂P, Rh₂P at 1.9 Å"], "other_endings": [], "bonding": "shortest distance across 2.28 Å (P–Ni, the film's atom first); contacts within 1.17 times their covalent radii and 0.7 Å of both atoms' shortest: P–Ni 2.4 per nm² at 2.28–2.34 Å, Rh–Ni 7.1 per nm² at 2.55–2.91 Å, Rh–Sb 7.1 per nm² at 2.62–3.00 Å, Rh–Y 9.5 per nm² at 2.65–3.30 Å, P–Y 4.7 per nm² at 2.88–3.38 Å", "structure": {"cell_A": [[4.463, 6.312, 0.0], [-8.927, 6.312, 0.0], [0.0, 0.0, 46.08]], "symbols": "Y Ni Sb Y Ni Sb Y Ni Sb Y Ni Sb Y Ni Sb Y Ni Sb Y Ni Sb Y Ni Sb Y Ni Sb Y Ni Sb Y Ni Sb Y Ni Sb Y Ni Sb Y Ni Sb Y Ni Sb Y Ni Sb Y Ni Sb Y Ni Sb Y Ni Sb Y Ni Sb Y Ni Sb Y Ni Sb Y Ni Sb Y Ni Sb Y Ni Sb Y Ni Sb Y Ni Sb Y Ni Sb Y Ni Sb Y Ni Sb Rh Rh P Rh Rh P Rh Rh P Rh Rh P Rh Rh P Rh Rh P Rh Rh P Rh Rh P Rh Rh P Rh Rh P Rh Rh P Rh Rh P Rh Rh P Rh Rh P Rh Rh P Rh Rh P Rh Rh P Rh Rh P Rh Rh P Rh Rh P Rh Rh P Rh Rh P Rh Rh P Rh Rh P", "substrate_atoms": 90, "positions_from_the_learned_potential_A": [[-2.23, 9.51, 7.06], [-4.47, 7.82, 7.26], [-2.23, 6.38, 7.0], [-4.46, 6.31, 9.31], [-2.23, 11.02, 9.31], [-4.47, 9.48, 9.29], [-2.23, 9.47, 11.54], [-4.46, 7.89, 11.54], [-2.23, 6.31, 11.54], [-4.46, 6.31, 13.77], [-6.69, 4.73, 13.77], [-4.46, 9.47, 13.77], [-2.23, 9.47, 16.0], [-4.46, 7.89, 16.0], [-2.23, 6.31, 16.0], [-4.46, 6.31, 18.23], [-6.69, 4.73, 18.23], [-4.46, 9.47, 18.23], [-2.23, 9.47, 20.47], [-4.46, 7.89, 20.47], [-2.23, 6.31, 20.47], [-4.46, 6.32, 22.68], [-2.24, 11.04, 22.71], [-4.45, 9.49, 22.67], [-2.26, 9.47, 25.01], [-4.46, 7.94, 24.82], [-2.19, 6.31, 24.85], [-4.41, 6.36, 26.94], [-6.48, 4.71, 27.26], [-4.76, 9.54, 27.31], [2.23, 3.2, 7.06], [-0.0, 1.51, 7.26], [-6.69, 6.38, 7.0], [-4.46, 12.62, 9.31], [2.23, 4.71, 9.31], [-0.0, 3.17, 9.29], [2.23, 3.16, 11.54], [0.0, 1.58, 11.54], [-6.69, 6.31, 11.54], [0.0, 0.0, 13.77], [2.23, 4.73, 13.77], [0.0, 3.16, 13.77], [-6.69, 9.47, 16.0], [0.0, 1.58, 16.0], [-6.69, 6.31, 16.0], [0.0, 0.0, 18.23], [2.23, 4.73, 18.23], [0.0, 3.16, 18.23], [2.23, 3.16, 20.47], [0.0, 1.58, 20.47], [-6.69, 6.31, 20.47], [4.43, 6.31, 22.71], [2.24, 4.73, 22.69], [0.01, 3.15, 22.67], [-6.66, 9.5, 24.89], [0.01, 1.56, 24.92], [-6.72, 6.3, 24.89], [-8.67, 6.48, 27.34], [2.1, 4.78, 27.39], [-0.01, 3.34, 26.9], [-2.23, 3.2, 7.06], [-0.0, 7.82, 7.26], [2.23, 6.38, 7.0], [0.0, 6.31, 9.31], [-2.23, 4.71, 9.31], [-4.47, 3.17, 9.29], [-2.23, 3.16, 11.54], [0.0, 7.89, 11.54], [2.23, 6.31, 11.54], [0.0, 6.31, 13.77], [-2.23, 4.73, 13.77], [-4.46, 3.16, 13.77], [-2.23, 3.16, 16.0], [-0.0, 7.89, 16.0], [2.23, 6.31, 16.0], [0.0, 6.31, 18.23], [-2.23, 4.73, 18.23], [-4.46, 3.16, 18.23], [-2.23, 3.16, 20.47], [-0.0, 7.89, 20.47], [2.23, 6.31, 20.47], [0.04, 6.31, 22.7], [-2.22, 4.75, 22.65], [-0.04, 9.47, 22.69], [-2.24, 3.12, 24.82], [-0.02, 7.87, 24.93], [2.23, 6.31, 25.07], [-0.31, 6.47, 27.32], [-2.25, 4.68, 27.08], [-4.29, 3.17, 27.07], [-6.61, 5.89, 39.08], [2.31, 4.32, 39.07], [-4.38, 11.42, 39.05], [3.42, 5.9, 37.15], [-3.27, 10.63, 37.15], [1.19, 5.11, 37.19], [-4.38, 9.05, 35.23], [0.08, 1.16, 35.23], [-4.38, 11.42, 35.22], [3.42, 5.89, 33.27], [-3.26, 10.64, 33.27], [1.2, 5.11, 33.28], [-4.39, 9.04, 31.38], [2.28, 4.26, 31.35], [-4.39, 11.4, 31.33], [3.33, 5.96, 29.52], [-3.36, 10.58, 29.36], [1.18, 5.11, 29.42], [-2.15, 2.73, 39.08], [-2.15, 7.47, 39.07], [0.08, 8.26, 39.05], [-1.04, 9.05, 37.15], [1.19, 7.47, 37.15], [-3.27, 8.26, 37.19], [0.08, 5.89, 35.23], [-4.39, 4.32, 35.23], [0.08, 8.26, 35.22], [-1.03, 9.06, 33.28], [1.18, 7.47, 33.28], [-3.27, 8.26, 33.3], [0.08, 5.9, 31.32], [-2.13, 7.46, 31.39], [0.07, 8.29, 31.29], [-1.11, 9.04, 29.32], [1.2, 7.55, 29.4], [-3.24, 8.19, 29.54], [-4.38, 9.05, 39.08], [0.08, 1.16, 39.07], [-6.62, 8.26, 39.05], [1.19, 2.74, 37.15], [-5.5, 7.47, 37.15], [-1.04, 1.95, 37.19], [-6.61, 5.89, 35.23], [2.31, 4.32, 35.23], [-6.62, 8.26, 35.22], [1.19, 2.73, 33.3], [-5.51, 7.46, 33.28], [-1.04, 1.95, 33.31], [-6.62, 5.91, 31.27], [0.1, 1.18, 31.37], [-6.62, 8.26, 31.32], [1.13, 2.72, 29.28], [-5.48, 7.57, 29.29], [-1.04, 1.96, 29.54], [0.08, 5.89, 39.08], [-4.38, 4.32, 39.07], [-2.15, 5.11, 39.05], [-3.27, 5.9, 37.15], [-1.04, 4.32, 37.15], [-5.5, 5.11, 37.19], [-2.15, 2.74, 35.23], [-2.16, 7.48, 35.23], [-2.15, 5.11, 35.22], [-3.27, 5.89, 33.28], [-1.03, 4.33, 33.29], [-5.5, 5.11, 33.26], [-2.16, 2.76, 31.41], [-4.39, 4.33, 31.29], [-2.14, 5.09, 31.34], [-3.23, 5.91, 29.36], [-1.09, 4.29, 29.36], [-5.57, 5.15, 29.37]], "relaxed_positions_A": [[-2.23, 9.51, 7.06], [-4.47, 7.82, 7.26], [-2.23, 6.38, 7.0], [-4.46, 6.31, 9.31], [-2.23, 11.02, 9.31], [-4.47, 9.48, 9.29], [-2.23, 9.47, 11.54], [-4.46, 7.89, 11.54], [-2.23, 6.31, 11.54], [-4.46, 6.31, 13.77], [-6.69, 4.73, 13.77], [-4.46, 9.47, 13.77], [-2.23, 9.47, 16.0], [-4.46, 7.89, 16.0], [-2.23, 6.31, 16.0], [-4.46, 6.31, 18.23], [-6.69, 4.73, 18.23], [-4.46, 9.47, 18.23], [-2.23, 9.47, 20.47], [-4.46, 7.89, 20.47], [-2.23, 6.31, 20.47], [-4.46, 6.3, 22.67], [-2.24, 11.03, 22.73], [-4.44, 9.47, 22.69], [-2.24, 9.45, 25.06], [-4.47, 7.91, 24.83], [-2.2, 6.29, 24.84], [-4.4, 6.33, 26.96], [-6.44, 4.69, 27.27], [-4.78, 9.52, 27.32], [2.23, 3.2, 7.06], [-0.0, 1.51, 7.26], [-6.69, 6.38, 7.0], [-4.46, 12.62, 9.31], [2.23, 4.71, 9.31], [-0.0, 3.17, 9.29], [2.23, 3.16, 11.54], [0.0, 1.58, 11.54], [-6.69, 6.31, 11.54], [0.0, 0.0, 13.77], [2.23, 4.73, 13.77], [0.0, 3.16, 13.77], [-6.69, 9.47, 16.0], [0.0, 1.58, 16.0], [-6.69, 6.31, 16.0], [0.0, 0.0, 18.23], [2.23, 4.73, 18.23], [0.0, 3.16, 18.23], [2.23, 3.16, 20.47], [0.0, 1.58, 20.47], [-6.69, 6.31, 20.47], [4.43, 6.3, 22.72], [2.24, 4.73, 22.7], [0.02, 3.14, 22.68], [-6.66, 9.48, 24.9], [0.01, 1.56, 24.95], [-6.7, 6.29, 24.9], [-8.61, 6.48, 27.39], [2.08, 4.77, 27.36], [-0.03, 3.36, 26.89], [-2.23, 3.2, 7.06], [-0.0, 7.82, 7.26], [2.23, 6.38, 7.0], [0.0, 6.31, 9.31], [-2.23, 4.71, 9.31], [-4.47, 3.17, 9.29], [-2.23, 3.16, 11.54], [0.0, 7.89, 11.54], [2.23, 6.31, 11.54], [0.0, 6.31, 13.77], [-2.23, 4.73, 13.77], [-4.46, 3.16, 13.77], [-2.23, 3.16, 16.0], [0.0, 7.89, 16.0], [2.23, 6.31, 16.0], [0.0, 6.31, 18.23], [-2.23, 4.73, 18.23], [-4.46, 3.16, 18.23], [-2.23, 3.16, 20.47], [0.0, 7.89, 20.47], [2.23, 6.31, 20.47], [0.04, 6.31, 22.7], [-2.22, 4.74, 22.64], [-0.04, 9.45, 22.7], [-2.25, 3.1, 24.8], [-0.01, 7.86, 24.95], [2.22, 6.31, 25.09], [-0.42, 6.5, 27.39], [-2.25, 4.67, 27.0], [-4.21, 3.12, 27.13], [-6.61, 5.91, 39.1], [2.31, 4.34, 39.1], [-4.39, 11.44, 39.07], [3.42, 5.92, 37.17], [-3.27, 10.65, 37.17], [1.19, 5.12, 37.21], [-4.38, 9.07, 35.25], [0.07, 1.18, 35.25], [-4.39, 11.44, 35.24], [3.42, 5.91, 33.26], [-3.26, 10.66, 33.28], [1.2, 5.13, 33.28], [-4.4, 9.05, 31.37], [2.27, 4.26, 31.32], [-4.41, 11.42, 31.34], [3.3, 6.0, 29.53], [-3.4, 10.62, 29.36], [1.16, 5.16, 29.4], [-2.15, 2.75, 39.1], [-2.16, 7.49, 39.1], [0.08, 8.28, 39.07], [-1.04, 9.07, 37.17], [1.19, 7.49, 37.17], [-3.27, 8.28, 37.21], [0.08, 5.91, 35.25], [-4.39, 4.34, 35.25], [0.08, 8.28, 35.24], [-1.03, 9.08, 33.29], [1.18, 7.49, 33.29], [-3.27, 8.28, 33.31], [0.1, 5.93, 31.31], [-2.12, 7.49, 31.38], [0.08, 8.31, 31.28], [-1.17, 9.08, 29.31], [1.21, 7.61, 29.32], [-3.26, 8.2, 29.54], [-4.38, 9.07, 39.1], [0.08, 1.18, 39.1], [-6.62, 8.28, 39.07], [1.19, 2.76, 37.17], [-5.5, 7.49, 37.17], [-1.04, 1.97, 37.21], [-6.61, 5.91, 35.25], [2.31, 4.34, 35.25], [-6.62, 8.28, 35.24], [1.19, 2.76, 33.32], [-5.52, 7.47, 33.29], [-1.04, 1.97, 33.31], [-6.63, 5.93, 31.27], [0.13, 1.22, 31.35], [-6.61, 8.27, 31.34], [1.13, 2.76, 29.2], [-5.5, 7.57, 29.27], [-1.03, 1.98, 29.53], [0.08, 5.91, 39.1], [-4.39, 4.34, 39.1], [-2.15, 5.13, 39.07], [-3.28, 5.92, 37.17], [-1.04, 4.33, 37.17], [-5.5, 5.12, 37.21], [-2.15, 2.75, 35.25], [-2.16, 7.49, 35.25], [-2.15, 5.13, 35.24], [-3.27, 5.9, 33.28], [-1.02, 4.35, 33.3], [-5.5, 5.12, 33.27], [-2.15, 2.77, 31.39], [-4.39, 4.33, 31.28], [-2.13, 5.11, 31.36], [-3.22, 5.93, 29.37], [-1.06, 4.34, 29.38], [-5.57, 5.17, 29.39]], "largest_force_eV_per_A": 0.027}, "run_times": ["structure search with the learned potential PET-MAD and D3 (162 atoms): 157 s on 16 vCPUs (Intel Xeon).", "r²SCAN+rVV10 potentials and edges of a bulk crystal in our DFT code (3 atoms): 7 s on 16 vCPUs (Intel Xeon).", "HSE06 band edges of a bulk crystal in our DFT code (3 atoms): 7 s on 16 vCPUs (AMD EPYC).", "r²SCAN+rVV10 relaxation of a slab in our DFT code, 3 runs (72 to 162 atoms): 96 to 856 s each on 16 vCPUs (AMD EPYC, Intel Xeon).", "r²SCAN+rVV10 single point of a slab in our DFT code (162 atoms): 369 s on 60 vCPUs (Intel Xeon).", "r²SCAN+rVV10 single point of a slab in our DFT code, 2 runs (72 to 90 atoms): 81 to 83 s each on 16 vCPUs (AMD EPYC)."]}